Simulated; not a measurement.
{"material": "Fm-3m K₂Pt(110) on F-43m ScNiBi(110)", "family": "junctions of semiconductors and insulators", "design": {"substrate": "ScNiBi", "film": "K2Pt", "fit": 1}, "method": "One abrupt interface between two stoichiometric slabs in vacuum, at 0 K, with the film strained to the substrate. Indices are on the axes of each space group's standard setting. Each crystal was relaxed beforehand in r²SCAN+rVV10 in VASP. The learned potential PET-MAD ranked its faces and endings, and with D3 chose the arrangement, and but for magnetic metals and some other magnets set the film's thinning and inner displacements and each slab's far face, which DFT holds as they are. r²SCAN+rVV10 in our DFT code (PAW, 480 eV, dipole correction) relaxed up to 6 Å on each side of the interface, and the same atoms of each slab alone, for up to three pairs of endings. The values are those of the pair with the highest work of separation less the cost of its two cuts, which is the potential's less what the bare slabs gain in DFT. Band edges are those of the unstrained bulk crystals in HSE06, plus any spin–orbit shift from r²SCAN in VASP, lined up by the atoms' potentials in each slab's middle, and followed to the interface along any field there.", "check_against_measurements": {"summary": "The valence offsets were compared with published measurements on 103 pairs, whatever face was measured, and the conduction offsets on 40, many of them derived from measured gaps. They were 0.91 and 0.93 eV off (root mean square). Half of the valence offsets were within 0.38 eV, but 19 missed by over 1 eV, and the worst by 3.9 eV. Sorted afterwards, those with a face that is said to be made neutral by a partly filled plane, or with a warning of a field, did no better than predicting no change, and those with a gap of over 6 eV were about 1.2 eV off. The work and the dipole are unchecked. About a fifth of the library was added after this comparison: most of its magnets, ordered alloys and semimetals, every crystal of over 24 atoms, and those with Pr, Nd or a noble gas.", "properties": {"valence offset": {"bar": "missed, with a mean error in a change of 0.92 eV, against a bar of 0.35 and 1.76 for predicting no change", "least_change_taken_as_resolved": "0.95 eV"}, "conduction offset": {"bar": "missed, with a mean error in a change of 0.70 eV, against a bar of 0.35 and 1.42 for predicting no change", "least_change_taken_as_resolved": "0.95 eV"}}}, "known_limit": "Our DFT code often warns that a k-mesh, which is shifted off Γ, lacks the crystal's symmetry. For 107 bulk crystals with that warning, the HSE06 gaps were within 0.1 eV of VASP's. Its effect on the slabs is untested.", "warnings": ["Spin–orbit coupling may close or invert ScNiBi's gap, which these edges don't allow for, so they may be out by a few tenths of an eV.", "Nothing tests how far the two crystals would react in time, or whether this interface could be grown. Other faces, endings or oxygen contents can give very different values."], "caution": "Some of these results are doubtful; see the notes after them.", "substrate": {"formula": "ScNiBi", "space_group": "F-43m", "lattice_lengths_A": [6.195, 6.195, 6.195], "face": "(110)", "cells_in_the_ending": 1, "outer_planes_before_relaxing": "ScNiBi, ScNiBi at 2.2 Å", "on_the_relaxed_bare_face": "each element's outermost atom lies at a depth of 0.0 Å for Bi, 0.3 Å for Sc and 0.4 Å for Ni", "hse06_gap_eV": 0.2, "r2scan_rvv10_gap_without_spin_orbit_coupling_eV": 0.26, "spin_orbit_coupling_included": true, "bare_ionisation_energy_eV": 3.84, "bare_electron_affinity_eV": 3.63}, "film": {"formula": "K2Pt", "space_group": "Fm-3m", "lattice_lengths_A": [7.495, 7.495, 7.495], "face": "(110)", "cells_in_the_ending": 1, "outer_planes_before_relaxing": "K₂Pt, K₂Pt at 2.6 Å", "on_the_relaxed_bare_face": "each element's outermost atom lies at a depth of 0.0 Å for K and 0.2 Å for Pt", "note": "The lattice lengths are the unstrained crystal's, and the bare levels the strained film's.", "hse06_gap_eV": 1.82, "r2scan_rvv10_gap_without_spin_orbit_coupling_eV": 1.55, "spin_orbit_coupling_included": true, "bare_ionisation_energy_eV": 3.64, "bare_electron_affinity_eV": 1.81}, "fit": "2 cells of K₂Pt(110) on 3 of ScNiBi(110), with [001] along [1-1-2], in 81.4 Å² and 153 atoms; the film is strained by +1.2% and +1.2% in the plane and −1.1% along its normal", "values": {"valence_offset_eV": -1.79, "conduction_offset_eV": -0.17, "work_of_separation_J_per_m2": 1.26, "shortest_distance_across_A": 2.48, "interface_dipole_eV": -1.99, "alignment": "staggered (type II), with the lower conduction edge in K₂Pt and the higher valence edge in ScNiBi"}, "standard_errors": {"valence_offset_eV": 0.2, "conduction_offset_eV": 0.2, "interface_dipole_eV": 0.2}, "definitions": {"valence_offset_eV": "The film's valence edge less the substrate's.", "conduction_offset_eV": "The film's conduction edge less the substrate's.", "work_of_separation_J_per_m2": "The energy to part the interface into two relaxed slabs, with the film still strained.", "shortest_distance_across_A": "The shortest distance between an atom of the substrate and one of the film.", "interface_dipole_eV": "How far joining raises the film's levels against the substrate's, from where a common vacuum level puts them.", "standard_errors": "Rough allowances for tied endings, a field in a slab, charge in r²SCAN's bands or a semimetal's gap on the k-mesh. They aren't statistical, and leave out the method's own error."}, "search": ["the learned potential PET-MAD, with D3's dispersion, relaxed 32 placings, and has a work of separation of 1.30 J/m² for this one", "ScNiBi ends, before relaxing and in one cell of its face, in ScNiBi, ScNiBi at 2.2 Å", "K₂Pt ends, before relaxing and in one cell of its face, in K₂Pt, K₂Pt at 2.6 Å"], "other_endings": [], "bonding": "shortest distance across 2.48 Å (Pt–Ni, the film's atom first); contacts within 1.17 times their covalent radii and 0.7 Å of both atoms' shortest: Pt–Ni 2.5 per nm² at 2.48–2.71 Å, Pt–Sc 3.7 per nm² at 2.62–2.69 Å, K–Ni 1.2 per nm² at 3.08 Å, Pt–Bi 2.5 per nm² at 3.19–3.28 Å, K–Bi 7.4 per nm² at 3.36–3.53 Å", "structure": {"cell_A": [[4.381, 6.195, 0.0], [-8.761, 6.195, 0.0], [0.0, 0.0, 60.48]], "symbols": "Sc Ni Bi Sc Ni Bi Sc Ni Bi Sc Ni Bi Sc Ni Bi Sc Ni Bi Sc Ni Bi Sc Ni Bi Sc Ni Bi Sc Ni Bi Sc Ni Bi Sc Ni Bi Sc Ni Bi Sc Ni Bi Sc Ni Bi Sc Ni Bi Sc Ni Bi Sc Ni Bi Sc Ni Bi Sc Ni Bi Sc Ni Bi Sc Ni Bi Sc Ni Bi Sc Ni Bi Sc Ni Bi Sc Ni Bi Sc Ni Bi Sc Ni Bi Sc Ni Bi Sc Ni Bi Sc Ni Bi Sc Ni Bi Sc Ni Bi K K Pt K K Pt K K Pt K K Pt K K Pt K K Pt K K Pt K K Pt K K Pt K K Pt K K Pt K K Pt K K Pt K K Pt K K Pt K K Pt K K Pt K K Pt", "substrate_atoms": 99, "positions_from_the_learned_potential_A": [[-4.38, 6.3, 7.76], [-2.19, 7.84, 7.83], [-4.38, 3.16, 7.45], [-2.19, 9.29, 9.77], [-4.38, 10.83, 9.82], [-2.19, 6.18, 9.85], [-4.38, 6.2, 12.02], [-2.19, 7.75, 12.02], [-4.38, 9.29, 12.01], [-2.19, 9.29, 14.19], [-4.38, 10.84, 14.19], [-2.19, 6.2, 14.19], [-0.0, 6.2, 16.38], [-2.19, 7.74, 16.38], [-4.38, 9.29, 16.38], [-2.19, 9.29, 18.57], [-4.38, 4.65, 18.57], [-2.19, 6.2, 18.57], [-4.38, 6.2, 20.76], [-2.19, 7.74, 20.76], [-0.0, 9.29, 20.76], [-2.19, 9.29, 22.95], [-4.38, 10.84, 22.95], [-2.19, 6.2, 22.95], [-4.38, 6.19, 25.13], [-2.18, 7.74, 25.13], [-4.38, 9.29, 25.13], [-2.18, 9.29, 27.36], [-4.39, 10.85, 27.26], [-2.2, 6.19, 27.31], [-4.32, 6.3, 29.55], [-2.16, 7.81, 29.42], [-4.44, 9.38, 29.53], [-0.0, 0.11, 7.76], [-6.57, 7.84, 7.83], [-4.38, 9.36, 7.45], [-6.57, 9.29, 9.77], [0.0, 4.64, 9.82], [-6.57, 6.18, 9.85], [0.0, 0.0, 12.02], [-6.57, 7.75, 12.02], [0.0, 3.1, 12.01], [2.19, 3.1, 14.19], [0.0, 4.65, 14.19], [-6.57, 6.2, 14.19], [-4.38, 6.2, 16.38], [-6.57, 7.74, 16.38], [-0.0, 3.1, 16.38], [2.19, 3.1, 18.57], [-4.38, 10.84, 18.57], [-6.57, 6.2, 18.57], [0.0, 0.0, 20.76], [-6.57, 7.74, 20.76], [-4.38, 9.29, 20.76], [2.19, 3.1, 22.95], [0.0, 4.65, 22.95], [-6.57, 6.2, 22.95], [-8.75, 6.2, 25.12], [-6.57, 7.75, 25.12], [-0.01, 3.09, 25.14], [2.18, 3.09, 27.34], [-0.0, 4.64, 27.31], [-6.56, 6.16, 27.3], [4.28, 6.26, 29.42], [-6.56, 7.72, 29.35], [0.1, 3.13, 29.64], [-0.0, 6.3, 7.76], [-2.19, 1.65, 7.83], [0.0, 3.16, 7.45], [-2.19, 3.09, 9.77], [-4.38, 4.64, 9.82], [2.19, 6.18, 9.85], [0.0, 6.2, 12.02], [-2.19, 1.55, 12.02], [-4.38, 3.1, 12.01], [-2.19, 3.1, 14.19], [-4.38, 4.65, 14.19], [2.19, 6.2, 14.19], [4.38, 6.2, 16.38], [2.19, 7.74, 16.38], [-0.0, 9.29, 16.38], [-2.19, 3.1, 18.57], [-0.0, 4.65, 18.57], [2.19, 6.2, 18.57], [-0.0, 6.2, 20.76], [2.19, 7.74, 20.76], [-0.0, 3.1, 20.76], [-2.19, 3.1, 22.95], [-4.38, 4.65, 22.95], [2.19, 6.2, 22.95], [-0.01, 6.2, 25.13], [-2.19, 1.56, 25.1], [-4.37, 3.1, 25.15], [-2.17, 3.09, 27.41], [-4.36, 4.64, 27.31], [2.19, 6.2, 27.25], [0.05, 6.25, 29.39], [-2.18, 1.56, 29.45], [-4.38, 3.16, 29.59], [-3.95, 10.59, 53.03], [-6.0, 7.69, 53.03], [-2.79, 7.59, 52.87], [-3.89, 6.02, 50.39], [-1.68, 9.16, 50.39], [-7.17, 6.04, 50.5], [-3.89, 10.68, 47.82], [-6.07, 7.6, 47.82], [-2.79, 7.59, 47.82], [-3.89, 6.03, 45.19], [-1.69, 9.15, 45.19], [-7.17, 6.04, 45.2], [-3.89, 10.68, 42.57], [-6.07, 7.6, 42.57], [-2.79, 7.59, 42.57], [-3.89, 6.03, 39.95], [-1.69, 9.15, 39.95], [-7.17, 6.04, 39.95], [-3.89, 10.68, 37.33], [-6.07, 7.6, 37.33], [-2.79, 7.59, 37.33], [-3.82, 6.04, 34.66], [-1.69, 9.31, 35.03], [-7.07, 6.14, 34.69], [-2.37, 10.72, 31.9], [-6.06, 8.35, 32.38], [-2.99, 7.03, 31.65], [0.43, 7.49, 53.03], [-1.62, 4.6, 53.03], [1.59, 4.49, 52.87], [0.49, 2.93, 50.39], [2.7, 6.06, 50.39], [-2.79, 2.95, 50.5], [0.49, 7.58, 47.82], [-1.69, 4.5, 47.82], [1.6, 4.5, 47.82], [0.49, 2.94, 45.19], [2.69, 6.05, 45.19], [-2.79, 2.95, 45.2], [0.49, 7.58, 42.57], [-1.69, 4.5, 42.57], [1.6, 4.5, 42.57], [0.49, 2.94, 39.95], [2.69, 6.05, 39.95], [-2.79, 2.95, 39.95], [0.49, 7.58, 37.33], [-1.69, 4.5, 37.33], [1.6, 4.5, 37.33], [0.33, 2.91, 34.92], [2.92, 5.97, 34.31], [-2.86, 2.89, 34.81], [0.12, 7.34, 32.59], [-2.09, 4.01, 32.01], [2.08, 5.47, 30.82]], "relaxed_positions_A": [[-4.38, 6.3, 7.76], [-2.19, 7.84, 7.83], [-4.38, 3.16, 7.45], [-2.19, 9.29, 9.77], [-4.38, 10.83, 9.82], [-2.19, 6.18, 9.85], [-4.38, 6.2, 12.02], [-2.19, 7.75, 12.02], [-4.38, 9.29, 12.01], [-2.19, 9.29, 14.19], [-4.38, 10.84, 14.19], [-2.19, 6.2, 14.19], [0.0, 6.2, 16.38], [-2.19, 7.74, 16.38], [-4.38, 9.29, 16.38], [-2.19, 9.29, 18.57], [-4.38, 4.65, 18.57], [-2.19, 6.2, 18.57], [-4.38, 6.2, 20.76], [-2.19, 7.74, 20.76], [0.0, 9.29, 20.76], [-2.19, 9.29, 22.95], [-4.38, 10.84, 22.95], [-2.19, 6.2, 22.95], [-4.38, 6.2, 25.15], [-2.19, 7.74, 25.14], [-4.37, 9.29, 25.14], [-2.19, 9.28, 27.38], [-4.38, 10.87, 27.28], [-2.2, 6.19, 27.32], [-4.3, 6.34, 29.55], [-2.13, 7.8, 29.45], [-4.46, 9.42, 29.56], [-0.0, 0.11, 7.76], [-6.57, 7.84, 7.83], [-4.38, 9.36, 7.45], [-6.57, 9.29, 9.77], [0.0, 4.64, 9.82], [-6.57, 6.18, 9.85], [0.0, 0.0, 12.02], [-6.57, 7.75, 12.02], [0.0, 3.1, 12.01], [2.19, 3.1, 14.19], [0.0, 4.65, 14.19], [-6.57, 6.2, 14.19], [-4.38, 6.2, 16.38], [-6.57, 7.74, 16.38], [0.0, 3.1, 16.38], [2.19, 3.1, 18.57], [-4.38, 10.84, 18.57], [-6.57, 6.2, 18.57], [0.0, 0.0, 20.76], [-6.57, 7.74, 20.76], [-4.38, 9.29, 20.76], [2.19, 3.1, 22.95], [0.0, 4.65, 22.95], [-6.57, 6.2, 22.95], [-8.74, 6.2, 25.12], [-6.57, 7.74, 25.14], [-0.01, 3.1, 25.14], [2.19, 3.11, 27.32], [0.0, 4.67, 27.3], [-6.55, 6.15, 27.34], [4.26, 6.31, 29.43], [-6.56, 7.77, 29.36], [0.08, 3.16, 29.64], [-0.0, 6.3, 7.76], [-2.19, 1.65, 7.83], [0.0, 3.16, 7.45], [-2.19, 3.09, 9.77], [-4.38, 4.64, 9.82], [2.19, 6.18, 9.85], [0.0, 6.2, 12.02], [-2.19, 1.55, 12.02], [-4.38, 3.1, 12.01], [-2.19, 3.1, 14.19], [-4.38, 4.65, 14.19], [2.19, 6.2, 14.19], [4.38, 6.2, 16.38], [2.19, 7.74, 16.38], [0.0, 9.29, 16.38], [-2.19, 3.1, 18.57], [0.0, 4.65, 18.57], [2.19, 6.2, 18.57], [0.0, 6.2, 20.76], [2.19, 7.74, 20.76], [0.0, 3.1, 20.76], [-2.19, 3.1, 22.95], [-4.38, 4.65, 22.95], [2.19, 6.2, 22.95], [-0.01, 6.21, 25.13], [-2.19, 1.56, 25.11], [-4.37, 3.11, 25.16], [-2.17, 3.09, 27.4], [-4.37, 4.66, 27.33], [2.2, 6.2, 27.24], [0.07, 6.28, 29.36], [-2.2, 1.55, 29.45], [-4.36, 3.2, 29.62], [-3.99, 10.57, 53.02], [-6.04, 7.68, 53.02], [-2.83, 7.58, 52.86], [-3.93, 6.01, 50.38], [-1.72, 9.15, 50.38], [-7.21, 6.03, 50.49], [-3.93, 10.67, 47.8], [-6.1, 7.59, 47.8], [-2.82, 7.58, 47.81], [-3.93, 6.02, 45.18], [-1.72, 9.14, 45.18], [-7.2, 6.03, 45.18], [-3.93, 10.67, 42.56], [-6.1, 7.59, 42.56], [-2.82, 7.58, 42.56], [-3.93, 6.02, 39.94], [-1.72, 9.14, 39.94], [-7.2, 6.03, 39.94], [-3.93, 10.67, 37.32], [-6.1, 7.59, 37.32], [-2.82, 7.58, 37.32], [-3.87, 6.01, 34.63], [-1.75, 9.23, 34.93], [-7.1, 6.1, 34.68], [-2.35, 10.7, 31.86], [-6.1, 8.33, 32.36], [-3.04, 7.21, 31.69], [0.39, 7.48, 53.02], [-1.66, 4.58, 53.02], [1.55, 4.48, 52.86], [0.45, 2.91, 50.38], [2.66, 6.05, 50.38], [-2.83, 2.93, 50.49], [0.45, 7.57, 47.8], [-1.72, 4.49, 47.8], [1.56, 4.48, 47.81], [0.45, 2.92, 45.18], [2.66, 6.04, 45.18], [-2.82, 2.93, 45.18], [0.45, 7.57, 42.56], [-1.72, 4.49, 42.56], [1.56, 4.48, 42.56], [0.45, 2.92, 39.94], [2.66, 6.04, 39.94], [-2.82, 2.93, 39.94], [0.45, 7.57, 37.32], [-1.72, 4.49, 37.32], [1.56, 4.48, 37.32], [0.27, 2.84, 34.94], [2.94, 5.99, 34.09], [-2.89, 2.88, 34.79], [0.16, 7.37, 32.51], [-2.09, 4.13, 32.01], [2.11, 5.36, 30.74]], "largest_force_eV_per_A": 0.031}, "notes_on_the_results": {"warnings": ["In r²SCAN's narrower gaps the two crystals' bands overlap, so charge that passes between them may make the offsets too small.", "The joined cell has rearranged, moving an atom of Pt in K₂Pt by 1.7 Å, and another search could end elsewhere.", "The crystals have begun to react or mix, and the values include that. These atoms have lost at least half of their shortest bonds to their own crystal, and are bonded to the other: 1 Pt of K₂Pt (from K to Sc)."]}, "run_times": ["structure search with the learned potential PET-MAD and D3 (153 atoms): 345 s on 16 vCPUs (AMD EPYC).", "r²SCAN+rVV10 potentials and edges of a bulk crystal in our DFT code, 2 runs (3 atoms): 7 to 10 s each on 16 vCPUs (AMD EPYC).", "HSE06 band edges of a bulk crystal in our DFT code, 2 runs (3 atoms): 7 s each on 16 vCPUs (AMD EPYC).", "r²SCAN+rVV10 relaxation of a slab in our DFT code, 3 runs (54 to 153 atoms): 63 to 408 s each on 16 vCPUs (AMD EPYC, Intel Xeon).", "r²SCAN+rVV10 single point of a slab in our DFT code, 3 runs (54 to 153 atoms): 40 to 288 s each on 16 vCPUs (AMD EPYC)."]}